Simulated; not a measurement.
{"formula": "TeSO4", "space_group": "Ima2", "property": "effective masses", "method": {"name": "r²SCAN without spin–orbit coupling or phonons, as the bare bands' conductivity masses, averaged over each edge's carriers at 300 K", "program": "The DFT code and BoltzTraP2 26.3.1", "known_error": "We have no test on bands as narrow as its holes', whose masses depend strongly on the functional, and whose real carriers often hop as small polarons, while in our tests the electrons' masses of 12 semiconductors were 8% off HSE06's."}, "notes": ["A carrier's mass is the harmonic mean over directions.", "The distance to the next band is the least at one k-point, among the states within 0.1 eV of the edge.", "Spin–orbit coupling on its heavy atoms can change the masses markedly.", "Coordinates of k are in the reciprocal axes of the conventional cell.", "The remaining notes are on the crystal's structure and ground state.", "The gap in r²SCAN is typically 20 to 30% too narrow, by our tests.", "With spin–orbit coupling a gap in r²SCAN is usually too narrow, so it needn't be nearer the real one than the gap without."], "structure": {"cell": {"a": 6.582, "b": 12.259, "c": 4.478}, "sites": [["Te", "4b", 0.25, 0.1373, 0], ["S", "4b", 0.25, 0.6253, 0.2722], ["O", "4b", 0.25, 0.2012, 0.6138], ["O", "4b", 0.25, 0.5056, 0.1798], ["O", "8c", 0.072, 0.636, 0.5011]], "relaxed_in": "r²SCAN", "starting_structure": "a guess, made by putting other elements into another crystal's structure, and relaxing or resizing it with learned potentials"}, "values": {"electron_mass_mₑ": 0.72, "electron_masses_by_direction_mₑ": {"along a": 0.3, "along c": 1.7, "along b": 4.4}, "electron_density_of_states_mass_mₑ": 2.7, "effective_density_of_conduction_states_at_300_K_per_cm3": 1.1e+20, "conduction_bottom_at": "near k = (0.5, 0.4, 0.32)", "distance_to_the_next_conduction_band_eV": 0.11, "hole_mass_mₑ": 4.0, "hole_masses_by_direction_mₑ": {"along c": 2.5, "along a": 4.9, "along b": 7.1}, "hole_density_of_states_mass_mₑ": 7.3, "effective_density_of_valence_states_at_300_K_per_cm3": 5e+20, "valence_top_at": "zone-boundary point k = (0, 0.5, 0.5)", "distance_to_the_next_valence_band_eV": 0.42}, "ground_state": {"method": "r²SCAN", "program": "dft", "energy_above_hull_meV_per_atom": 92, "magnetic_order": "none"}, "run_times": {"this_property": ["r²SCAN single point with band energies, 2 runs (12 atoms, 48 k-points): 10 s (bands at 2 k-points) and 20 s (bands at 65 k-points) on 4 vCPUs (AMD EPYC).", "r²SCAN single point with band energies, 5 runs (12 atoms, 48 k-points): from 13 s (bands at 261 k-points) to 19 s (bands at 320 k-points) on 16 vCPUs (AMD EPYC), summing to 83 s.", "BoltzTraP2, band interpolation and Boltzmann transport (12 atoms, 4 bands, 835 irreducible k-points): 24 s on 4 vCPUs (Intel Xeon).", "Together these used 26 vCPU-minutes."]}}